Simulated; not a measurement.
{"material": "Pm-3m ScAl₃(111) on R-3m Bi₂Te₂Se(0001)", "family": "metals on semiconductors and insulators", "design": {"substrate": "Bi2Te2Se", "film": "ScAl3", "fit": 1}, "method": "One abrupt interface between two stoichiometric slabs in vacuum, at 0 K, with the film strained to the substrate. Indices are on the axes of each space group's standard setting. Each crystal was relaxed beforehand in r²SCAN+rVV10 in VASP. The learned potential PET-MAD ranked its faces and endings, and with D3 chose the arrangement, and but for magnetic metals and some other magnets set the film's thinning and inner displacements and each slab's far face, which DFT holds as they are. r²SCAN+rVV10 in our DFT code (PAW, 480 eV, dipole correction) relaxed up to 6 Å on each side of the interface, and the same atoms of each slab alone, for up to three pairs of endings. The values are those of the pair with the highest work of separation less the cost of its two cuts, which is the potential's less what the bare slabs gain in DFT. Band edges are those of the unstrained bulk crystals in HSE06, plus any spin–orbit shift, lined up by the atoms' potentials in each slab's middle, and followed to the interface along any field there. The spin–orbit shifts of Bi₂Te₂Se are HSE06's own, on that build. They're how far the whole zone's edges move, against the mean potential, when the coupling is turned on.", "check_against_measurements": {"summary": "The barriers were compared with published measurements on 249 pairs, whatever face was measured and with a pair's two barriers related by its measured gap, and were 0.45 eV off for electrons and 0.53 for holes (root mean square), with the largest misses on wide gaps. Their differences between two substrates under one metal beat predicting none, though for electrons only narrowly without the gaps of over 5 eV, but those between two metals on one substrate didn't: they were 0.44 eV off against 0.38, though 70% of those measured at 0.2 eV or more had the right sign. The works were compared with those of 62 pairs, mostly from liquid drops on ceramics or glass and then raised by 28% (the median by which the solid metals' calculated surface energies exceed their liquids' measured surface tensions), and were 0.76 J/m² too high on average, most of all on nitrides, SiC and diamond, and their differences were worse than predicting none (1.04 against 0.54 J/m²). The dipole is unchecked. Where two metals' barriers were calculated to differ by 0.65 eV or more, the measured difference was typically a third of that, so a ranking of metals is the calculation's, and may not hold in real contacts. The 25 electron barriers that were calculated at 0.6 eV or less, with 1.5 eV or more for holes, were 0.5 eV too low on average. About a fifth of the library was added after this comparison: most of its magnets, ordered alloys and semimetals, every crystal of over 24 atoms, and those with Pr, Nd or a noble gas. Eleven electron barriers with those metals, seven of them Cr's, were then 0.77 eV off, or 0.43 without Cr on BN, which was 2.2 eV too low. Three more were stopped unfinished.", "properties": {"electron barrier": {"bar": "missed, with an error in a change of substrate of 0.63 eV, against a bar of 0.40 and 1.31 for predicting no change", "least_change_taken_as_resolved": "0.65 eV"}, "hole barrier": {"bar": "missed, with an error in a change of substrate of 0.80 eV, against a bar of 0.40 and 1.71 for predicting no change", "least_change_taken_as_resolved": "0.8 eV"}}, "failed": {"a barrier's change between two metals on one substrate": "an error of 0.44 eV, against a bar of 0.40 and 0.38 for predicting no change", "work of separation": "an error in a change of 1.04 J/m², against a bar of 0.45 and 0.54 for predicting no change"}}, "known_limit": "Against measurements of liquid metals on crystals with a gap, this method's works of separation did worse than predicting no change. They are those of ideal, clean faces, and can be many times the measured ones, above all on diamond, SiC and nitrides. Our DFT code often warns that a k-mesh, which is shifted off Γ, lacks the crystal's symmetry. For 107 bulk crystals with that warning, the HSE06 gaps were within 0.1 eV of VASP's. Its effect on the slabs is untested.", "warnings": ["Nothing tests how far the two crystals would react in time, or whether this interface could be grown. Other faces, endings or oxygen contents can give very different values."], "caution": "Some of these results are doubtful; see the notes after them.", "substrate": {"formula": "Bi2Te2Se", "space_group": "R-3m", "lattice_lengths_A": [4.306, 4.306, 30.945], "face": "(0001)", "cells_in_the_ending": 1, "outer_planes_before_relaxing": "Te, Bi at 1.8 Å", "on_the_relaxed_bare_face": "each element's outermost atom lies at a depth of 0.0 Å for Te, 1.8 Å for Bi and 3.6 Å for Se", "hse06_gap_eV": 0.24, "r2scan_rvv10_gap_without_spin_orbit_coupling_eV": 0.54, "spin_orbit_coupling_included": true, "bare_ionisation_energy_eV": 5.41, "bare_electron_affinity_eV": 5.17}, "film": {"formula": "ScAl3", "space_group": "Pm-3m", "lattice_lengths_A": [4.079, 4.079, 4.079], "face": "(111)", "cells_in_the_ending": 1, "outer_planes_before_relaxing": "ScAl₃, ScAl₃ at 2.4 Å", "on_the_relaxed_bare_face": "each element's outermost atom lies at a depth of 0.0 Å for Al and 0.2 Å for Sc", "note": "The lattice lengths are the unstrained crystal's, and the bare levels the strained film's.", "bare_work_function_eV": 4.39}, "fit": "4 cells of ScAl₃(111) on 7 of Bi₂Te₂Se(0001), with [01-1] along [41-50], in 112.4 Å² and 185 atoms; the film is strained by −1.3% and −1.3% in the plane and +0.8% along its normal", "values": {"electron_barrier_eV": null, "hole_barrier_eV": null, "work_of_separation_J_per_m2": 0.57, "shortest_distance_across_A": 2.88, "interface_dipole_eV": null}, "standard_errors": {"electron_barrier_eV": null, "hole_barrier_eV": null, "interface_dipole_eV": null}, "definitions": {"electron_barrier_eV": "The substrate's conduction edge less the Fermi level.", "hole_barrier_eV": "The Fermi level less the substrate's valence edge.", "work_of_separation_J_per_m2": "The energy to part the interface into two relaxed slabs, with the film still strained.", "shortest_distance_across_A": "The shortest distance between an atom of the substrate and one of the film.", "interface_dipole_eV": "How far joining raises the film's levels against the substrate's, from where a common vacuum level puts them.", "standard_errors": "Rough allowances for tied endings, a field in a slab, charge in r²SCAN's bands or a semimetal's gap on the k-mesh. They aren't statistical, and leave out the method's own error."}, "search": ["the learned potential PET-MAD, with D3's dispersion, relaxed 32 placings, and has a work of separation of 0.82 J/m² for this one", "Bi₂Te₂Se ends, before relaxing and in one cell of its face, in Te, Bi at 1.8 Å", "ScAl₃ ends, before relaxing and in one cell of its face, in ScAl₃, ScAl₃ at 2.4 Å"], "other_endings": [], "bonding": "shortest distance across 2.88 Å (Al–Te, the film's atom first); contacts within 1.17 times their covalent radii and 0.7 Å of both atoms' shortest: Al–Te 5.3 per nm² at 2.88–2.93 Å, Sc–Te 6.2 per nm² at 2.92–3.32 Å", "structure": {"cell_A": [[-2.153, 11.188, 0.0], [-8.613, -7.459, 0.0], [0.0, 0.0, 53.76]], "symbols": "Te Bi Se Bi Te Te Bi Se Bi Te Te Bi Se Bi Te Te Bi Se Bi Te Te Bi Se Bi Te Te Bi Se Bi Te Te Bi Se Bi Te Te Bi Se Bi Te Te Bi Se Bi Te Te Bi Se Bi Te Te Bi Se Bi Te Te Bi Se Bi Te Te Bi Se Bi Te Te Bi Se Bi Te Te Bi Se Bi Te Te Bi Se Bi Te Te Bi Se Bi Te Te Bi Se Bi Te Te Bi Se Bi Te Te Bi Se Bi Te Te Bi Se Bi Te Sc Al Al Al Sc Al Al Al Sc Al Al Al Sc Al Al Al Sc Al Al Al Sc Al Al Al Sc Al Al Al Sc Al Al Al Sc Al Al Al Sc Al Al Al Sc Al Al Al Sc Al Al Al Sc Al Al Al Sc Al Al Al Sc Al Al Al Sc Al Al Al Sc Al Al Al Sc Al Al Al Sc Al Al Al Sc Al Al Al", "substrate_atoms": 105, "positions_from_the_learned_potential_A": [[-6.45, -3.72, 6.83], [-4.3, -2.48, 8.59], [-6.45, -1.24, 10.44], [-4.31, 7.46, 12.27], [-4.31, -2.49, 14.03], [-6.46, -1.24, 17.14], [-4.31, 7.46, 18.9], [-4.31, -2.49, 20.74], [-6.46, -1.24, 22.59], [-4.31, -0.0, 24.35], [-4.31, -2.49, 27.45], [-6.46, -1.24, 29.21], [-6.44, -3.81, 31.14], [-4.26, -2.48, 32.85], [-6.32, -1.22, 34.74], [-8.6, 0.0, 6.83], [-6.45, 1.25, 8.59], [-8.61, 2.49, 10.44], [-4.31, 0.0, 12.27], [-6.46, 1.24, 14.03], [-8.61, 2.49, 17.14], [-4.31, 0.0, 18.9], [-6.46, 1.24, 20.74], [-8.61, 2.49, 22.59], [-6.46, 3.73, 24.35], [-6.46, 1.24, 27.45], [-8.61, 2.49, 29.21], [-8.71, 0.06, 31.09], [-6.47, 1.24, 32.9], [-8.67, 2.34, 34.74], [-4.3, 0.0, 6.83], [-2.15, 1.25, 8.59], [-4.3, 2.49, 10.44], [-0.0, 0.0, 12.27], [-2.15, 1.24, 14.03], [-4.31, 2.49, 17.14], [-0.0, 0.0, 18.9], [-2.15, 1.24, 20.74], [-4.31, 2.49, 22.59], [-2.15, 3.73, 24.35], [-2.15, 1.24, 27.45], [-4.31, 2.49, 29.21], [-4.32, -0.11, 31.09], [-2.21, 1.3, 32.86], [-4.41, 2.6, 34.74], [-6.45, 3.73, 6.83], [-4.3, 4.98, 8.59], [-6.45, 6.22, 10.44], [-2.15, 3.73, 12.27], [-4.31, 4.97, 14.03], [-6.46, 6.22, 17.14], [-2.15, 3.73, 18.9], [-4.31, 4.97, 20.74], [-6.46, 6.22, 22.59], [-4.31, 7.46, 24.35], [-4.31, 4.97, 27.45], [-6.46, 6.22, 29.21], [-6.37, 3.78, 31.09], [-4.35, 5.02, 32.85], [-6.5, 6.08, 34.78], [-10.76, 3.73, 6.83], [-8.61, 4.98, 8.59], [-8.61, -4.97, 10.44], [-6.46, 3.73, 12.27], [-8.61, 4.97, 14.03], [-8.61, -4.97, 17.14], [-6.46, 3.73, 18.9], [-8.61, 4.97, 20.74], [-8.61, -4.97, 22.59], [-6.46, -3.73, 24.35], [-8.61, 4.97, 27.45], [-8.61, -4.97, 29.21], [-0.09, 0.02, 31.14], [-8.65, 4.91, 32.86], [-8.62, -4.97, 34.57], [-2.14, 3.73, 6.83], [-8.61, -2.48, 8.59], [-2.15, 6.22, 10.44], [-6.46, -3.73, 12.27], [-8.61, -2.49, 14.03], [-2.15, 6.22, 17.14], [-6.46, -3.73, 18.9], [-8.61, -2.49, 20.74], [-2.15, 6.22, 22.59], [-8.61, -0.0, 24.35], [-8.61, -2.49, 27.45], [-2.15, 6.22, 29.21], [-2.1, 3.79, 31.14], [-8.55, -2.47, 32.86], [-2.02, 6.25, 34.78], [-4.3, 7.46, 6.83], [-2.15, 8.71, 8.59], [-2.15, -1.24, 10.44], [-8.61, 0.0, 12.27], [-2.15, 8.7, 14.03], [-2.15, -1.24, 17.14], [-8.61, 0.0, 18.9], [-2.15, 8.7, 20.74], [-2.15, -1.24, 22.59], [-0.0, -0.0, 24.35], [-2.15, 8.7, 27.45], [-2.15, -1.24, 29.21], [-4.31, 7.46, 31.01], [-2.19, 8.65, 32.85], [-2.26, -1.14, 34.79], [-5.39, -4.36, 46.82], [-2.71, 7.76, 46.92], [-3.22, -2.51, 46.92], [-4.84, 5.91, 46.93], [-5.38, 4.34, 44.44], [-5.91, 7.14, 44.5], [-3.24, 6.21, 44.51], [-8.08, 5.26, 44.51], [-4.31, 7.45, 42.12], [-7.0, -4.67, 42.12], [-6.46, 5.58, 42.12], [-4.84, -2.81, 42.12], [-5.38, -4.38, 39.77], [-2.68, 7.76, 39.73], [-3.24, -2.49, 39.73], [-4.85, 5.89, 39.73], [-5.39, 4.35, 37.28], [-5.88, 7.18, 37.37], [-3.29, 6.22, 37.37], [-8.12, 5.23, 37.36], [-2.16, 4.96, 46.82], [-5.94, -1.56, 46.92], [-8.6, -0.64, 46.92], [-8.07, -3.41, 46.93], [-8.61, -4.98, 44.44], [-9.14, -2.18, 44.5], [-6.47, -3.11, 44.51], [-2.7, 3.4, 44.51], [-7.54, -1.87, 42.12], [-3.77, 4.65, 42.12], [-1.08, 3.72, 42.12], [-1.61, 6.52, 42.12], [-2.14, 4.97, 39.77], [-5.92, -1.57, 39.7], [-8.62, -0.61, 39.74], [-8.06, -3.42, 39.77], [-8.61, -4.98, 37.46], [-9.09, -2.2, 37.36], [-6.48, -3.12, 37.35], [-2.68, 3.39, 37.35], [-6.46, 1.23, 46.82], [-1.63, 2.16, 46.92], [-4.3, 3.08, 46.92], [-3.77, 0.32, 46.93], [-4.31, -1.25, 44.44], [-4.84, 1.55, 44.5], [-2.16, 0.62, 44.51], [-7.0, -0.33, 44.51], [-3.23, 1.85, 42.12], [-8.07, 0.92, 42.12], [-5.38, -0.01, 42.12], [-5.92, 2.79, 42.12], [-6.46, 1.23, 39.78], [-1.63, 2.17, 39.77], [-4.3, 3.1, 39.7], [-3.78, 0.29, 39.73], [-4.3, -1.24, 37.28], [-4.8, 1.53, 37.37], [-2.17, 0.67, 37.36], [-7.04, -0.35, 37.37], [-1.08, -0.63, 46.82], [-7.02, 4.03, 46.92], [-7.53, -6.24, 46.92], [-9.15, 2.19, 46.93], [-9.69, 0.61, 44.44], [-10.22, 3.41, 44.5], [-7.54, 2.48, 44.51], [-3.77, 8.99, 44.51], [-8.61, 3.72, 42.12], [-2.69, -0.94, 42.12], [-2.15, 9.31, 42.12], [-0.54, 0.92, 42.12], [-1.09, -0.62, 39.76], [-6.98, 4.03, 39.73], [-7.53, -6.24, 39.77], [-9.16, 2.17, 39.7], [-9.69, 0.61, 37.27], [-10.22, 3.43, 37.35], [-7.54, 2.53, 37.37], [-3.76, 8.94, 37.36]], "relaxed_positions_A": [[-6.45, -3.72, 6.83], [-4.3, -2.48, 8.59], [-6.45, -1.24, 10.44], [-4.31, 7.46, 12.27], [-4.31, -2.49, 14.03], [-6.46, -1.24, 17.14], [-4.31, 7.46, 18.9], [-4.31, -2.49, 20.74], [-6.46, -1.24, 22.59], [-4.31, 0.0, 24.35], [-4.31, -2.49, 27.45], [-6.46, -1.24, 29.21], [-6.41, -3.79, 31.14], [-4.26, -2.49, 32.87], [-6.32, -1.21, 34.78], [-8.6, 0.0, 6.83], [-6.45, 1.25, 8.59], [-8.61, 2.49, 10.44], [-4.31, 0.0, 12.27], [-6.46, 1.24, 14.03], [-8.61, 2.49, 17.14], [-4.31, 0.0, 18.9], [-6.46, 1.24, 20.74], [-8.61, 2.49, 22.59], [-6.46, 3.73, 24.35], [-6.46, 1.24, 27.45], [-8.61, 2.49, 29.21], [-8.64, 0.03, 31.07], [-6.46, 1.25, 32.94], [-8.67, 2.36, 34.78], [-4.3, 0.0, 6.83], [-2.15, 1.25, 8.59], [-4.3, 2.49, 10.44], [0.0, 0.0, 12.27], [-2.15, 1.24, 14.03], [-4.31, 2.49, 17.14], [0.0, 0.0, 18.9], [-2.15, 1.24, 20.74], [-4.31, 2.49, 22.59], [-2.15, 3.73, 24.35], [-2.15, 1.24, 27.45], [-4.31, 2.49, 29.21], [-4.32, -0.05, 31.06], [-2.21, 1.31, 32.89], [-4.4, 2.61, 34.8], [-6.45, 3.73, 6.83], [-4.3, 4.98, 8.59], [-6.45, 6.22, 10.44], [-2.15, 3.73, 12.27], [-4.31, 4.97, 14.03], [-6.46, 6.22, 17.14], [-2.15, 3.73, 18.9], [-4.31, 4.97, 20.74], [-6.46, 6.22, 22.59], [-4.31, 7.46, 24.35], [-4.31, 4.97, 27.45], [-6.46, 6.22, 29.21], [-6.4, 3.75, 31.07], [-4.34, 5.02, 32.87], [-6.53, 6.13, 34.79], [-10.76, 3.73, 6.83], [-8.61, 4.98, 8.59], [-8.61, -4.97, 10.44], [-6.46, 3.73, 12.27], [-8.61, 4.97, 14.03], [-8.61, -4.97, 17.14], [-6.46, 3.73, 18.9], [-8.61, 4.97, 20.74], [-8.61, -4.97, 22.59], [-6.46, -3.73, 24.35], [-8.61, 4.97, 27.45], [-8.61, -4.97, 29.21], [-0.1, -0.01, 31.13], [-8.64, 4.9, 32.87], [-8.61, -4.97, 34.59], [-2.14, 3.73, 6.83], [-8.61, -2.48, 8.59], [-2.15, 6.22, 10.44], [-6.46, -3.73, 12.27], [-8.61, -2.49, 14.03], [-2.15, 6.22, 17.14], [-6.46, -3.73, 18.9], [-8.61, -2.49, 20.74], [-2.15, 6.22, 22.59], [-8.61, 0.0, 24.35], [-8.61, -2.49, 27.45], [-2.15, 6.22, 29.21], [-2.13, 3.81, 31.14], [-8.54, -2.46, 32.88], [-2.05, 6.23, 34.78], [-4.3, 7.46, 6.83], [-2.15, 8.71, 8.59], [-2.15, -1.24, 10.44], [-8.61, 0.0, 12.27], [-2.15, 8.7, 14.03], [-2.15, -1.24, 17.14], [-8.61, 0.0, 18.9], [-2.15, 8.7, 20.74], [-2.15, -1.24, 22.59], [0.0, 0.0, 24.35], [-2.15, 8.7, 27.45], [-2.15, -1.24, 29.21], [-4.32, 7.46, 31.05], [-2.18, 8.67, 32.86], [-2.21, -1.15, 34.8], [-5.38, -4.36, 46.89], [-2.7, 7.76, 46.99], [-3.22, -2.51, 46.99], [-4.84, 5.92, 46.99], [-5.38, 4.35, 44.51], [-5.91, 7.14, 44.57], [-3.23, 6.22, 44.57], [-8.08, 5.26, 44.57], [-4.3, 7.45, 42.18], [-6.99, -4.67, 42.18], [-6.46, 5.59, 42.18], [-4.84, -2.8, 42.18], [-5.37, -4.38, 39.81], [-2.68, 7.77, 39.79], [-3.23, -2.5, 39.79], [-4.84, 5.89, 39.79], [-5.38, 4.34, 37.34], [-5.87, 7.17, 37.45], [-3.29, 6.22, 37.44], [-8.13, 5.21, 37.42], [-2.15, 4.97, 46.89], [-5.93, -1.56, 46.99], [-8.6, -0.64, 46.99], [-8.07, -3.41, 46.99], [-8.61, -4.98, 44.51], [-9.14, -2.18, 44.57], [-6.46, -3.11, 44.57], [-2.69, 3.4, 44.57], [-7.53, -1.87, 42.18], [-3.76, 4.66, 42.18], [-1.07, 3.72, 42.18], [-1.61, 6.52, 42.18], [-2.14, 4.98, 39.81], [-5.92, -1.58, 39.76], [-8.61, -0.62, 39.8], [-8.05, -3.41, 39.82], [-8.61, -4.98, 37.51], [-9.06, -2.21, 37.43], [-6.47, -3.16, 37.39], [-2.65, 3.41, 37.38], [-6.46, 1.24, 46.89], [-1.63, 2.17, 46.99], [-4.29, 3.09, 46.99], [-3.76, 0.32, 46.99], [-4.3, -1.25, 44.51], [-4.83, 1.55, 44.57], [-2.16, 0.62, 44.57], [-7.0, -0.33, 44.57], [-3.23, 1.86, 42.18], [-8.07, 0.93, 42.18], [-5.38, -0.01, 42.18], [-5.92, 2.79, 42.18], [-6.46, 1.23, 39.82], [-1.63, 2.17, 39.82], [-4.29, 3.1, 39.76], [-3.77, 0.29, 39.8], [-4.3, -1.25, 37.34], [-4.79, 1.51, 37.45], [-2.18, 0.69, 37.42], [-7.05, -0.35, 37.43], [-1.08, -0.63, 46.89], [-7.01, 4.03, 46.99], [-7.52, -6.24, 46.99], [-9.14, 2.19, 46.99], [-9.69, 0.62, 44.51], [-10.22, 3.41, 44.57], [-7.54, 2.49, 44.57], [-3.77, 8.99, 44.57], [-8.61, 3.72, 42.18], [-2.69, -0.94, 42.18], [-2.15, 9.32, 42.18], [-0.53, 0.93, 42.18], [-1.09, -0.63, 39.81], [-6.98, 4.02, 39.8], [-7.53, -6.25, 39.82], [-9.16, 2.18, 39.76], [-9.69, 0.6, 37.34], [-10.25, 3.43, 37.39], [-7.54, 2.53, 37.45], [-3.75, 8.94, 37.44]], "largest_force_eV_per_A": 0.016}, "notes_on_the_results": {"warnings": ["Spin–orbit coupling may close or invert Bi₂Te₂Se's gap, so its edges may be out by a few tenths of an eV.", "The Fermi level has reached r²SCAN's own conduction band, whose carriers hold it back, so the barriers are less sure. The edges are read just behind the relaxed atoms.", "The comparison with measurements had no search of the whole zone, and took every spin–orbit shift from r²SCAN, so it doesn't test how the edges of Bi₂Te₂Se are found here."], "why_null": "Values of electron_barrier_eV, hole_barrier_eV and interface_dipole_eV that aren't known to be sound are left out."}, "run_times": ["structure search with the learned potential PET-MAD and D3 (185 atoms): 246 s on 16 vCPUs (AMD EPYC).", "r²SCAN+rVV10 potentials and edges of a bulk crystal in our DFT code (5 atoms): 8 s on 16 vCPUs (AMD EPYC).", "HSE06 band edges of a bulk crystal in our DFT code (5 atoms): 10 s on 16 vCPUs (AMD EPYC).", "r²SCAN+rVV10 relaxation of a slab in our DFT code, 3 runs (80 to 185 atoms): 69 to 873 s each on 16 vCPUs (AMD EPYC, Intel Xeon).", "r²SCAN+rVV10 single point of a slab in our DFT code (185 atoms): 736 s on 60 vCPUs (Intel Xeon).", "r²SCAN+rVV10 single point of a slab in our DFT code, 2 runs (80 to 105 atoms): 91 to 325 s each on 16 vCPUs (AMD EPYC, Intel Xeon).", "HSE06 band edges of Bi₂Te₂Se, at listed points and over the zone, in our DFT code (5 atoms): 17 s on 16 vCPUs (Intel Xeon).", "HSE06 band edges of Bi₂Te₂Se over the zone, without and with spin–orbit coupling, each started from r²SCAN, in our DFT code (5 atoms): 172 s on 16 vCPUs (Intel Xeon)."]}